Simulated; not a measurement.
{"property": "nucleation of a metal on a surface: a small cluster, flat against heaped", "metal": "Cu", "atoms": 3, "substrate": "Si(110), with one H on each top Si atom", "series": ["Cu clusters on Si(110), with one H on each top Si atom, by the number of atoms", "Clusters of 3 atoms on Si(110), with one H on each top Si atom, by the metal", "Clusters of 3 Cu atoms, by the substrate"], "slab": "The slab was cut from the bulk crystal, with 5 atomic layers and an H-capped back. The lowest layer and its H are held. Its cell has 84 atoms.", "method": "Plane-wave PAW DFT, with a dipole correction, a 2×2 k-mesh shifted off Γ and 0.03 eV of Gaussian smearing, from which the energies are extrapolated to none. r²SCAN+rVV10 (cutoff 510 eV) chose the structures. PBEsol (510 eV) and rev-vdW-DF2 (510 eV) relaxed those again wherever they give a value, with no wider search. All are on r²SCAN+rVV10's lattice. In the DFT code each final energy had a search for lower electronic states with collinear spins, which doesn't try every magnetic order. There is no spin–orbit, zero-point or thermal term, and no vibrations were calculated. The free atom is in each method's lowest state, which needn't be the real atom's.", "search": "The learned potentials PET-MAD-S v1.6.0 and PET-OMat-S v1.0.0 (with D3) and a third one relaxed 390 random, grown and altered starts, and any that split or came within 4.3 Å of its periodic image was dropped. r²SCAN+rVV10 at 450 eV on a 1×1 k-mesh shifted off Γ began to relax 22 of their low structures, and went on with 9, of which 4 had the full settings. A potential also chose some of the relaxations' steps, but every structure here ends on DFT's own forces (at most 0.06 eV/Å, or 0.08 in the other relaxed methods).", "definitions": "A cluster is heaped if an atom sits on top of others, or stands over 1.2 Å above one and clearly further from the slab, so an upright one counts. Any other is called flat, and can be tilted, puckered or even three-dimensional. Either may be a saddle. One under which a bond of the slab has parted counts apart, as reacted. Reactions, alloying and defects weren't searched for. But for their difference, the energies are of the lower of flat and heaped, and a positive binding is a gain.", "known_errors": "This method missed our own marks against measurements. In r²SCAN+rVV10, dimers' binding on metals had a median error of 47% (0.09 eV; always guessing the measured median gives 34%), too strong in 6 of 14, with the right sign in 10 of 11 changes over 0.1 eV. Lone atoms' binding, nearly all on metals, had a median error of 26% (0.53 eV; always guessing the measured median gives 15%), too strong in 21 of 26, with the right sign in 48 of 62 changes over 0.1 eV. Whether the flat cluster of six is the lower gave the observed wetting in 50 of 59 pairs, and wrongly said 'wets' in 9 and 'does not wet' in 0, while guessing that metals alone are wetted gets 50. No nitride, silica or passivated face was among these. A search of twice the effort from another seed, on 25 random pairs of this sort, ended over 0.1 eV lower for 8 of 129 structures and as much higher for 1 (by at most 1.2 eV, or 11% of that one's binding against free atoms). It found 6 forms that the first hadn't, and missed 3. With a denser mesh (and a metal one layer thicker) or a wider sheet, the binding per atom of 12 clusters of four against free atoms moved by at most 0.09 eV (2%). Heaped less flat moved by at most 0.11 eV (10% of its mean size), but for one case whose new search missed the lowest heap, by 2.0 eV.", "doubts": ["Some of these results are doubtful; see the notes after them."], "energies_eV": {"binding per atom, against lone adatoms": {"r²SCAN+rVV10": 0.39, "rev-vdW-DF2": 0.55}, "binding of the last atom, against a lone adatom": {"r²SCAN+rVV10": 0.65, "rev-vdW-DF2": 0.79}, "energy per atom over the bulk metal": {"r²SCAN+rVV10": 1.96, "rev-vdW-DF2": 1.71}, "binding per atom, against free atoms": {"r²SCAN+rVV10": 2.18, "rev-vdW-DF2": 1.89}}, "agreement_on_the_sign": {"binding per atom, against lone adatoms": "all 2 methods agree"}, "changes_of_form": ["In PBEsol the heaped cluster reacted with the surface."], "forms_not_found": {"flat": "Of the flat structures that r²SCAN+rVV10 followed, 8 reacted with the surface and 1 became heaped."}, "reacted_over_the_lowest_intact_in_r²SCAN+rVV10_eV": -2.1, "structures_in_r²SCAN+rVV10": {"surface_cell_ang": [[11.53, 0.0], [0.0, 10.87]], "heaped": {"shape": "planar", "raised_atoms": 1, "distances_between_neighbours_ang": [2.29, 2.3, 2.31], "each_atom's_nearest_in_the_slab_ang": ["H 2.91", "H 1.58, Si 2.28", "H 1.58, Si 2.29"], "heights_over_the_clean_slab's_highest_atom_but_H_ang": [3.7, 1.78, 1.74], "largest_move_of_a_slab_atom_but_H_ang": 0.09, "bader_charge_e": 0.08, "atoms'_Hirshfeld_moments_muB": [0.2, 0.1, 0.1], "moment_of_the_cell_muB": 1.0, "highest_filled_and_lowest_empty_level_on_the_mesh_from_the_vacuum_eV": [-3.85, -3.43], "binding_within_the_cluster_lifted_off_and_frozen_eV": 3.95, "binding_of_that_frozen_cluster_to_the_slab_eV": 2.59, "distance_to_its_periodic_image_ang": 9.2, "atoms_from_its_middle_ang": ["Cu -0.02 0.34 1.29", "Cu 1.15 -0.15 -0.63", "Cu -1.13 -0.19 -0.67"], "nearest_slab_atoms_ang": ["H 2.61 -0.44 -1.16", "H -2.61 -0.46 -1.16", "Si 1.92 -1.33 -2.42", "Si -2.01 -1.34 -2.43", "H -0.03 1.78 -1.23", "Si -0.04 -2.64 -2.36", "H 3.80 1.86 -1.18"]}, "reacted": {"shape": "planar", "distances_between_neighbours_ang": [2.35, 2.35], "each_atom's_nearest_in_the_slab_ang": ["H 1.63, H 1.85, Si 2.28", "H 1.60, H 1.63, Si 2.38", "H 1.62, H 1.68, Si 2.40, Si 2.51, Si 2.53"], "heights_over_the_clean_slab's_highest_atom_but_H_ang": [1.4, 2.22, 1.32], "slab_bonds_parted": {"H–Si": 2}, "largest_move_of_a_slab_atom_but_H_ang": 0.27, "bader_charge_e": 0.78, "atoms'_Hirshfeld_moments_muB": [0.1, 0.2, 0.1], "moment_of_the_cell_muB": 1.0, "highest_filled_and_lowest_empty_level_on_the_mesh_from_the_vacuum_eV": [-5.06, -4.62], "distance_to_its_periodic_image_ang": 7.5, "atoms_from_its_middle_ang": ["Cu -2.07 0.69 -0.24", "Cu -0.04 -0.19 0.57", "Cu 2.11 -0.50 -0.33"], "nearest_slab_atoms_ang": ["H -1.58 -0.19 1.04", "H 1.49 -0.20 1.14", "H 3.78 -0.36 -0.44", "H -3.64 -0.25 -0.44", "Si -1.91 2.58 -1.51", "H 2.02 1.79 -0.50", "Si 0.05 -1.16 -1.59", "Si 3.88 -1.30 -1.73", "Si 1.92 -2.64 -1.67", "Si -3.72 -1.20 -1.66", "H 1.95 -3.50 -0.46"]}}, "lone_adatom": {"binding_against_the_free_atom_eV": {"r²SCAN+rVV10": 1.79, "PBEsol": 2.14, "rev-vdW-DF2": 1.34}, "in_r²SCAN+rVV10": {"each_atom's_nearest_in_the_slab_ang": ["H 1.83, Si 2.35, Si 2.49, Si 2.49, Si 2.57, Si 2.66"], "heights_over_the_clean_slab's_highest_atom_but_H_ang": [-0.05], "largest_move_of_a_slab_atom_but_H_ang": 0.14, "bader_charge_e": 0.13, "atoms'_Hirshfeld_moments_muB": [0.1], "moment_of_the_cell_muB": 1.0, "highest_filled_and_lowest_empty_level_on_the_mesh_from_the_vacuum_eV": [-3.62, -3.42]}}, "free_atom's_unpaired_electrons": {"r²SCAN+rVV10": 1.0, "PBEsol": 1.0, "rev-vdW-DF2": 1.0, "HSE06+D3(BJ)": 1.0}, "bulk_metal_cohesive_energy_eV": {"r²SCAN+rVV10": 4.14, "PBEsol": 4.08, "rev-vdW-DF2": 3.6}, "clean_slab_in_r²SCAN+rVV10": {"band_edges_from_the_vacuum_on_a_2x2_mesh_through_Gamma_eV": [-4.82, -3.58]}, "other_runs": "Those of the lone adatom, the clean slab and the other references are in this pair's record of two atoms, and each smaller cluster's in its own.", "notes_on_the_results": {"doubts": ["With 2 and 3 Cu a reacted structure lies lower in r²SCAN+rVV10, so the intact ones that the energies use are only metastable."]}, "run_times": ["relaxations with a learned potential, and not DFT, 3 runs (87 atoms): 1 to 14 s each on one shared H100.", "search for a cluster's structures on the learned potential PET-MAD-S v1.6.0 (87 atoms): 510 s on 8 vCPUs (Intel Xeon).", "search for a cluster's structures on the learned potential PET-OMat-S v1.0.0 (87 atoms): 422 s on 8 vCPUs (AMD EPYC).", "r²SCAN+rVV10 points of a first look at a cluster, in the DFT code, 8 runs (87 atoms): 83 to 203 s each on 8 vCPUs (AMD EPYC, AMD EPYC 9755, Intel Xeon).", "r²SCAN+rVV10 points of a first look at a cluster (first steps chosen on PET-MAD-S v1.6.0, corrected to them), in the DFT code, 7 runs (87 atoms): 110 to 203 s each on 8 vCPUs (AMD EPYC, AMD EPYC 9755, Intel Xeon).", "r²SCAN+rVV10 points of a first look at a cluster (first steps chosen on PET-OMat-S v1.0.0, corrected to them), in the DFT code, 7 runs (87 atoms): 81 to 268 s each on 8 vCPUs (AMD EPYC, AMD EPYC 9755, Intel Xeon).", "r²SCAN+rVV10 points that relax a cluster (first steps chosen on PET-MAD-S v1.6.0, corrected to them), in the DFT code, 3 runs (87 atoms): 172 to 705 s each on 8 vCPUs (Intel Xeon).", "r²SCAN+rVV10 points that relax a cluster (first steps chosen on PET-OMat-S v1.0.0, corrected to them), in the DFT code, 2 runs (87 atoms): 99 to 621 s each on 8 vCPUs (AMD EPYC 9755).", "r²SCAN+rVV10 points that relax a cluster, in the DFT code (87 atoms): 77 s on 8 vCPUs (AMD EPYC).", "r²SCAN+rVV10 points that relax a cluster, with the search for lower states (first steps chosen on PET-OMat-S v1.0.0, corrected to them), in the DFT code, 2 runs (87 atoms): 292 to 1,442 s each on 16 vCPUs (AMD EPYC 9755).", "r²SCAN+rVV10 points that relax a cluster, with the search for lower states (first steps chosen on PET-MAD-S v1.6.0, corrected to them), in the DFT code, 2 runs (87 atoms): 269 to 2,113 s each on 16 vCPUs (AMD EPYC, Intel Xeon).", "PBEsol points that relax a cluster, with the search for lower states (first steps chosen on PET-OMat-S v1.0.0, corrected to them), in the DFT code (87 atoms): 395 s on 16 vCPUs (AMD EPYC).", "rev-vdW-DF2 points that relax a cluster, with the search for lower states (first steps chosen on PET-OMat-S v1.0.0, corrected to them), in the DFT code (87 atoms): 250 s on 16 vCPUs (Intel Xeon 6975P-C).", "r²SCAN+rVV10 single points of a cluster lifted off its slab, with the search for lower states, in the DFT code (3 atoms): 150 s on 8 vCPUs (AMD EPYC 9755)."]}